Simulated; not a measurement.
{"formula": "La(SeO3)2", "space_group": "P2_1/c", "property": "orbital make-up of the electronic states", "method": {"name": "r²SCAN, with Löwdin's projections of the states", "program": "our DFT code", "known_error": "In our tests on 61 crystals, our DFT code and VASP agreed within 0.05 eV on a centre and 1 point on a share nine times in ten, but another choice of orbitals often changes a share by 10 to 60% of itself, and typically moves a centre by 0.1 eV, or by 0.3 for an early metal's d and 0.7 for a metal's p."}, "notes": ["Our DFT code projects the states on free atoms' orbitals, made orthogonal by Löwdin's method, and our own script averages over energy, so counts and shares are approximate.", "A shell's centre is the mean energy of the middle 80% of its filled states, over all its element's atoms, and its marks are the means around their 10% and 90% points. Its count includes its share of the bonds, so a formally empty shell has one too.", "What a shell has below the lowest energy that is counted, as in the 2s bands of N, O and F, is left out, so its count can be short.", "Energies are from the valence-band top, and states are counted down to −12 eV. A shell may have gaps between its marks, so its centre is a mean and needn't be a level. Weight in a distant band can pull a mark far out, and the centre too.", "The shares of the highest filled and the lowest empty state are means over any states that are degenerate with them. Those within 0.3 eV can differ, since a flatter band nearby can outweigh that state.", "The rest of the states lies in shells that aren't named, such as most elements' outer s, or in no orbital, as between the atoms. Most metals' empty p shells aren't projected on, so their neighbours' counts and shares take in part of that weight.", "The d shell of La is wide enough to take in part of the neighbours' states, so its weight in the filled states can be too high.", "The f shell of La is empty in the free atom, so its count is mixed in from other states, and its weight in the filled states depends much on the projection.", "These states are calculated without spin–orbit coupling, which would split Se 4p.", "The remaining notes are on the crystal's structure and ground state.", "r²SCAN can choose the wrong magnetic order, or give one to a crystal that really has none."], "caution": "The crystal's structure or ground state is in some doubt; see the notes after the results.", "values": {"filled_shells": {"La 5d": {"electrons_per_atom": 1.1, "centre_eV": -3.26, "lower_mark_eV": -6.7, "upper_mark_eV": -1.1}, "La 4f": {"electrons_per_atom": 0.2, "centre_eV": -2.11, "lower_mark_eV": -5.5, "upper_mark_eV": -0.6}, "Se 4p": {"electrons_per_atom": 2.0, "centre_eV": -4.75, "lower_mark_eV": -6.1, "upper_mark_eV": -1.4}, "O 2p": {"electrons_per_atom": 4.8, "centre_eV": -2.46, "lower_mark_eV": -5.7, "upper_mark_eV": -0.7}}, "shares_within_0.3_eV_of_the_valence_band_top_percent": {"O 2p": 70, "Se 4p": 13, "La 5d": 2, "La 4f": 1, "the rest": 15}, "shares_within_0.3_eV_of_the_conduction_band_bottom_percent": {"O 2p": 63, "Se 4p": 16, "La 5d": 3, "La 4f": 1, "the rest": 18}, "shares_of_the_highest_filled_state_percent": {"O 2p": 69, "Se 4p": 14, "La 5d": 1, "La 4f": 1, "the rest": 15}, "shares_of_the_lowest_empty_state_percent": {"O 2p": 62, "Se 4p": 17, "La 5d": 3, "La 4f": 1, "the rest": 18}}, "structure": {"cell": {"a": 7.302, "b": 11.333, "c": 9.109, "beta": 128.75}, "sites": [["La", "4e", 0.2468, 0.0931, 0.4922], ["Se", "4e", 0.183, 0.7053, 0.9218], ["Se", "4e", 0.2698, 0.0895, 0.0812], ["O", "4e", 0.0068, 0.6003, 0.9142], ["O", "4e", 0.0283, 0.7634, 0.1905], ["O", "4e", 0.1227, 0.0895, 0.1659], ["O", "4e", 0.3881, 0.6065, 0.9642], ["O", "4e", 0.4277, 0.2134, 0.1546], ["O", "4e", 0.4629, 0.5209, 0.6773]], "relaxed_in": "r²SCAN", "starting_structure": "a guess, made by putting other elements into another crystal's structure, and relaxing or resizing it with learned potentials"}, "ground_state": {"method": "r²SCAN", "program": "our DFT code", "energy_above_hull_meV_per_atom": 95, "magnetic_order": "antiferromagnetic"}, "notes_on_the_results": {"notes": ["The remaining notes are on the crystal's structure and ground state.", "Learned potentials relaxed some other structures of this formula and put them higher, and DFT didn't calculate them, so one may still be lower.", "Where a spin is spread over several atoms, as here, the gap in r²SCAN was typically about half of HSE06's in our tests."]}, "run_times": {"this_property": ["Our DFT code, r²SCAN single point with density of states (72 atoms, 36 k-points, 150-point k-mesh for the density of states, spin-polarised): 5.5 min on 16 vCPUs (AMD EPYC)."]}}